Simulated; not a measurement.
{"series": "Adsorption of SiH3(NMe2) on anatase TiO₂(001)", "what_changes": "how the surface is ended", "about": "These values are gathered from the members' own records, and the series may have further members that aren't given here. A pair of members is compared in the methods that have both. The methods disagree on it if two put it in opposite orders, each by more than any stated margin, and it's otherwise too close to tell if one is within that margin. Signs are counted likewise. A percentage is null where the mean size is within the margin. Agreement between methods doesn't show that they're right.", "quantities": [{"quantity": "adsorption energy, in eV", "methods_and_checks": ["Plane-wave PAW DFT, with one adsorbate in a periodic slab's cell. A learned potential proposed the poses, r²SCAN+rVV10 relaxed the best, and the other functionals took its lowest structure, which they relaxed again on metals and left as it was elsewhere, so another form may be lower in them. Each value is for the lowest structure found in which the adsorbate stays whole, counted from the clean slab and the free adsorbate, and is negative for binding. A member that reacted in every start, or in effect in its lowest structure, is missing. Reactions weren't searched for and no barrier was calculated, so a member with no remark on a lower product may be only metastable too. Members can also differ in their cell, as each one's coverage shows, and unlike surfaces in their slab's thickness and in how fully they're ended."], "members": [{"member": "bare anatase TiO₂(001)", "note": "0.8 per nm²; N bonded to the surface's Ti at 2.14 Å; counted from a metastable form of the clean slab; its class is unchecked against measurements", "r²SCAN+rVV10": -2.34, "rev-vdW-DF2": -1.92, "RPBE-D3": -1.8, "HSE06-D3": -2.48, "ωB97M-V": -2.26}, {"member": "fluorinated anatase TiO₂(001), with 4.7 terminal F per nm²", "note": "0.8 per nm²; N bonded to the surface's Ti at 2.16 Å; its class is unchecked against measurements", "r²SCAN+rVV10": -1.43, "rev-vdW-DF2": -1.03, "RPBE-D3": -0.91, "HSE06-D3": -1.46, "ωB97M-V": -1.44}, {"member": "hydroxylated anatase TiO₂(001), with 4.7 terminal OH per nm²", "note": "0.8 per nm²; N bonded to the surface's Ti at 2.19 Å; its class is unchecked against measurements", "r²SCAN+rVV10": -1.05, "rev-vdW-DF2": -0.67, "RPBE-D3": -0.59, "HSE06-D3": -1.09, "ωB97M-V": -1.05}], "agreement": {"margin": 0.05, "all methods": {"on_each_member's_sign": {"agree": 3, "disagree": 0}, "on_each_pair's_order": {"agree": 3, "disagree": 0}}, "rev-vdW-DF2 against r²SCAN+rVV10": {"on_each_member's_sign": {"agree": 3, "disagree": 0}, "on_each_pair's_order": {"agree": 3, "disagree": 0}, "mean_difference": 0.4, "mean_absolute_difference_as_percent_of_the_mean_size": 24.9, "mean_absolute_difference_in_changes_between_members_as_percent_of_their_mean_size": 3.1}, "RPBE-D3 against r²SCAN+rVV10": {"on_each_member's_sign": {"agree": 3, "disagree": 0}, "on_each_pair's_order": {"agree": 3, "disagree": 0}, "mean_difference": 0.507, "mean_absolute_difference_as_percent_of_the_mean_size": 31.5, "mean_absolute_difference_in_changes_between_members_as_percent_of_their_mean_size": 6.2}, "HSE06-D3 against r²SCAN+rVV10": {"on_each_member's_sign": {"agree": 3, "disagree": 0}, "on_each_pair's_order": {"agree": 3, "disagree": 0}, "mean_difference": -0.07, "mean_absolute_difference_as_percent_of_the_mean_size": 4.4, "mean_absolute_difference_in_changes_between_members_as_percent_of_their_mean_size": 8.5}, "ωB97M-V against r²SCAN+rVV10": {"on_each_member's_sign": {"agree": 3, "disagree": 0}, "on_each_pair's_order": {"agree": 3, "disagree": 0}, "mean_difference": 0.0233, "mean_absolute_difference_as_percent_of_the_mean_size": 1.9, "mean_absolute_difference_in_changes_between_members_as_percent_of_their_mean_size": 7.0}}}]}